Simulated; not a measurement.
{"what": "One Ar atom of 25 eV hits Si(111), with one H on each top Si atom, after 7.8 exchanges per nm² of H for Cl, along the normal, as an ion from a plasma would", "aimed_at": "point 1 of an evenly scattered sequence", "series": "Other records change one of the energy, the projectile, the angle, the aim and the surface.", "method": "Born–Oppenheimer dynamics on r²SCAN forces from plane-wave PAW DFT in VASP, at a cutoff of 400 eV, with the PAW files Si_GW, H_GW, Cl_h and Ar_GW, one k-point off Γ, Gaussian smearing of 0.08 eV and no dipole correction. Our script moved the atoms by velocity Verlet, with a varying time step. The slab was relaxed in r²SCAN, to forces of 0.03 eV/Å, and starts at rest, with no thermal or zero-point motion. The Ar arrives as a neutral atom with 25 eV far from the surface, and stands for an ion that has been neutralised on its way in. The atoms at the slab's back are on weak springs, with friction and a mass of at least 16 daltons, so that they take up the shock as a deep solid would. Atoms over 4.3 Å to the side of the first contact have a weaker friction, which takes up what would have spread sideways, unless the projectile has touched them or they're off their sites. Spin-polarised states are tried as atoms come loose. They're also tried every 70 steps while a bond is broken. If a trial's state is lower, and the atom or group that gains the moment is loose, that gets the difference back as motion, having been pulled back by too high a state. Otherwise the difference is lost. Whatever comes clear of the slab is taken out of the cell, and its energy is corrected for the rest of its way by calculating it and the slab apart. The run ends 60 fs after the last atom had 1 eV or was on its way out, or at a limit of time or steps. It goes on for up to 510 fs after the hardest collision while a halogen, or a projectile heavier than He, is driven in and most of the energy is potential, since it may then rebound. If a bond has changed, an atom other than H is over 2 Å from its place, or the slab has gained or lost an atom, it's then relaxed with its back held, which is a sudden quench.", "surface": "The slab was cut from the bulk crystal, with 3 bilayers and an H-capped back. The lowest bilayer and its H are held. The modified layer is the lowest of 16,716 structures that a search on learned potentials tried, of which r²SCAN+rVV10 in our DFT code relaxed and ranked the best. It needn't be the form that a plasma leaves. For this impact it was thickened by 3.1 Å of its crystal. The cell is Si₇₂Cl₉H₉, over 115 Å², and 13.7 Å thick. Here only 27 atoms count as its back, and the rest are free. Before the impact, as judged by distance, 9 of the cell's 9 Cl atoms are already bonded to the host (as 9 SiCl).", "known_errors": "This is one trajectory, and no yield or mean. The first collision changes smoothly with the aim and the energy, but what leaves and what damage stays can change wholly with a shift of a few tenths of an Å, as a real surface's vibrations would bring. The surface is undamaged, where one under a plasma is soon disordered. The electrons stay in their ground state, so an ion's neutralisation energy and any heating of the electrons are left out. Along the part of its path that lies no more than 1 Å outside the slab, Lindhard and Scharff's formula puts the projectile's loss to them at 1.5 eV (6% of its energy), which is only a rough guide for so slow an atom. The usual cells' sizes and frictions were tested with the learned potential NEP89 and a ZBL repulsion, on 780 impacts of Ar at 25 to 75 eV on 13 surfaces, against cells of about 800 to 1,500 atoms, which for the amorphous ones were wider but no deeper. The projectile's fate was the same in 97%, and the energy that it kept differed by a mean 0.4% of the impact's. Where either cell lost an atom off its top, both lost as many in about 70%. The counts of broken bonds differed by 28% of their mean. This sort of impact hasn't been checked against measurements.", "depths": "Depths count down from the host's top, which is the highest atom of its own elements in the slab at rest, outside any loose molecule, and are negative above that. Bonds are judged by distance.", "first_atoms_near_the_line_of_flight_in_r²SCAN": [{"atom": "Cl", "depth_Å": -2.06, "off_the_line_by_Å": 1.72, "bonded_to": "1 Si", "its_shortest_bond_Å": 2.06, "Bader_charge_e": -0.73}, {"atom": "Si", "depth_Å": 0.0, "off_the_line_by_Å": 1.72, "bonded_to": "3 Si and 1 Cl", "its_shortest_bond_Å": 2.06, "Bader_charge_e": 0.73}, {"atom": "Si", "depth_Å": 0.77, "off_the_line_by_Å": 1.74, "bonded_to": "4 Si", "its_shortest_bond_Å": 2.35}, {"atom": "Si", "depth_Å": 3.12, "off_the_line_by_Å": 1.74, "bonded_to": "4 Si", "its_shortest_bond_Å": 2.35}], "outcome_in_r²SCAN": "The Ar is still trapped at the end, and once relaxed lies 1.5 Å beneath the host's top, 2.53 Å from the nearest Si. Nothing leaves within 535 fs. Once relaxed, the slab's remaining atoms are within 0.3 Å of their places, and no bond between them is broken or new.", "the_trajectory_in_r²SCAN": {"fs": 535, "steps": 204, "the_projectile's_greatest_depth_Å": 2.31, "its_closest_approaches_Å": {"Cl": 2.03, "Si": 1.92}, "greatest_kinetic_energy_of_one_of_the_slab's_atoms_eV": {"Si": {"in_the_trajectory": 1.72, "from_a_head-on_collision_of_two_free_atoms": 24.24}, "Cl": {"in_the_trajectory": 4.12, "from_a_head-on_collision_of_two_free_atoms": 24.91}}, "where_the_energy_is_at_the_end_eV": {"the_motion_of_all_that_left": 0.0, "the_motion_of_all_that_stayed": 4.6, "potential_energy": 11.26, "taken_up_by_friction": 8.99, "lost_by_the_total's_error": 0.15}, "some_steps": {"columns": ["fs", "the projectile's depth, Å", "its kinetic energy, eV", "its nearest atom, Å", "the slab's kinetic energy, eV", "the potential energy, eV"], "rows": [[1.2, -5.33, 25.02, "Cl 3.70", 0.0, -0.02], [7.1, -4.68, 24.96, "Cl 3.14", 0.0, 0.04], [13.0, -4.03, 24.38, "Cl 2.62", 0.0, 0.61], [19.1, -3.39, 21.99, "Cl 2.21", 0.12, 2.86], [24.3, -2.87, 18.63, "Cl 2.04", 0.82, 5.52], [25.7, -2.75, 17.85, "Cl 2.03", 1.19, 5.93], [32.9, -2.12, 15.65, "Cl 2.26", 3.88, 5.41], [40.5, -1.49, 14.97, "Cl 2.41", 6.04, 3.91], [79.9, 1.0, 6.01, "Si 2.37", 4.11, 14.67], [196.3, 1.97, 0.18, "Si 2.50", 6.81, 15.4], [361.3, 0.95, 0.02, "Si 2.46", 6.36, 12.55], [529.3, 1.82, 0.03, "Si 2.14", 4.93, 11.01]]}}, "the_hardest_collision": {"about": "The step with the greatest force on the projectile, before anything had left. Its potential energy counts from the slab at rest and the projectile far away, and is a single point in each method on r²SCAN's structures. ", "fs": 24.3, "depth_Å": -2.87, "nearest_atom": "Cl", "distance_Å": 2.04, "r²SCAN_force_eV_per_Å": 10.7, "the_projectile's_kinetic_energy_eV": 18.63, "potential_energy_eV": {"r²SCAN": 5.52, "r²SCAN+rVV10": 5.38, "PBEsol": 4.95, "RPBE": 5.87}, "the_methods'_spread": "0.92 eV, which is 4% of the impact's energy", "potential_energy_in_tests_eV": {"r²SCAN with a cutoff of 600 eV": 5.5}}, "afterwards": {"about": "The slab was relaxed in r²SCAN to forces of 0.06 eV/Å, which can leave a few tenths of an eV of strain. The lasting energy is that of this slab over the untouched slab's and the free projectile's. The other methods' are single points on r²SCAN's structures. One k-point couples the damage to its periodic images, so each method's value includes +0.01 eV, by which a shifted 2×2 mesh changes r²SCAN's on the same structures.", "lasting_energy_eV (negative is downhill)": {"r²SCAN": 6.63, "r²SCAN+rVV10": 6.44, "PBEsol": 5.73, "RPBE": 6.71}, "methods_on_its_sign": "they agree", "the_projectile's_place": "-0.60 -0.04 -1.48"}, "tests": [{"test": "The whole impact again in PBEsol, on the slab relaxed in that at the same lattice", "outcome": "The Ar is still trapped at the end, and once relaxed lies 1.5 Å beneath the host's top, 2.52 Å from the nearest Si. Nothing leaves within 612 fs. Once relaxed, the slab's remaining atoms are within 0.3 Å of their places, and no bond between them is broken or new.", "the_projectile's_greatest_depth_Å": 2.45, "the_fastest_recoil_eV": 3.93}, {"test": "The whole impact again in RPBE, on the slab relaxed in that at the same lattice", "outcome": "The Ar is still trapped at the end, and once relaxed lies 1.7 Å beneath the host's top, 2.68 Å from the nearest Si. Nothing leaves within 626 fs. Once relaxed, atoms of the slab that have moved by over 1 Å: 2 Si (the deepest began 3.2 Å beneath the host's top). The furthest move is 1.77 Å. Bonds between its remaining atoms that are broken: 1 Si–Si. New ones: none.", "the_projectile's_greatest_depth_Å": 2.37, "the_fastest_recoil_eV": 4.09}], "starting_structure": {"about": "36 atoms at and beneath the first contact, relaxed in r²SCAN. All places are in Cartesian Å, with x and y from the aim, and z from the host's top. The line of flight crosses x = y = 0 at z = 4.06.", "cell": [[-5.766, 9.986, 0.0], [-5.766, -9.986, 0.0], [0.0, 0.0, 27.7]], "r²SCAN_gap_on_these_k-points_eV": 1.65, "atoms": ["Cl 1.33 1.10 2.06", "Cl -0.59 -2.23 2.06", "Cl -2.52 1.10 2.06", "Cl 3.25 -2.23 2.06", "Cl -0.59 4.43 2.06", "Cl -4.44 -2.23 2.06", "Cl 5.17 1.10 2.06", "Si 1.33 1.09 0.00", "Si -0.59 -2.23 0.00", "Si -2.52 1.09 0.00", "Si 3.25 -2.23 0.00", "Si -0.59 4.42 0.00", "Si -4.44 -2.23 0.00", "Si 5.17 1.09 0.00", "Si 3.25 4.42 0.00", "Si 1.33 -5.56 0.00", "Si 1.33 -1.12 -0.77", "Si -2.52 -1.12 -0.77", "Si 3.25 2.21 -0.77", "Si -0.59 -4.45 -0.77", "Si -4.44 2.21 -0.77", "Si 5.17 -1.12 -0.77", "Si -0.59 2.21 -0.77", "Si 3.25 -4.45 -0.77", "Si 1.33 5.54 -0.77", "Si 1.33 -1.12 -3.12", "Si -0.59 2.20 -3.12", "Si -2.52 -1.12 -3.12", "Si 3.25 2.20 -3.12", "Si -0.59 -4.45 -3.12", "Si -0.59 -0.01 -3.91", "Si 3.25 -0.01 -3.91", "Si 1.33 3.32 -3.91", "Si 1.33 -3.34 -3.91", "Si -2.52 3.32 -3.91", "Si -2.52 -3.34 -3.91"]}, "run_times": ["r²SCAN relaxation in VASP (90 atoms): 349 s on 32 vCPUs (AMD EPYC).", "single points of a free atom or molecule in VASP, in several spin states (r²SCAN), 2 runs (1 atoms): 32 to 34 s each on 16 vCPUs (AMD EPYC, Intel Xeon).", "a leg of a r²SCAN trajectory in VASP (91 atoms): 6,738 s on 32 vCPUs (AMD EPYC).", "single points in VASP (r²SCAN, r²SCAN+rVV10, PBEsol, RPBE), 3 runs (90 to 91 atoms): 134 to 165 s each on 32 vCPUs (AMD EPYC).", "single points of a free atom or molecule in VASP, in several spin states (r²SCAN, r²SCAN+rVV10, PBEsol, RPBE) (1 atoms): 54 s on 16 vCPUs (AMD EPYC).", "r²SCAN relaxation in VASP, after an impact (91 atoms): 375 s on 32 vCPUs (AMD EPYC).", "single point in VASP (r²SCAN), 4 runs (90 to 91 atoms): 129 to 249 s each on 32 vCPUs (AMD EPYC).", "r²SCAN single point in VASP, with Bader's charges by critic2 (90 atoms): 144 s on 32 vCPUs (AMD EPYC).", "PBEsol relaxation in VASP (90 atoms): 607 s on 32 vCPUs (AMD EPYC).", "single points of a free atom or molecule in VASP, in several spin states (PBEsol) (1 atoms): 13 s on 16 vCPUs (AMD EPYC).", "a leg of a PBEsol trajectory in VASP (91 atoms): 3,549 s on 32 vCPUs (AMD EPYC).", "PBEsol relaxation in VASP, after an impact (91 atoms): 206 s on 32 vCPUs (AMD EPYC).", "RPBE relaxation in VASP (90 atoms): 334 s on 32 vCPUs (AMD EPYC).", "single points of a free atom or molecule in VASP, in several spin states (RPBE) (1 atoms): 24 s on 16 vCPUs (AMD EPYC).", "a leg of a RPBE trajectory in VASP (91 atoms): 4,557 s on 32 vCPUs (AMD EPYC).", "RPBE relaxation in VASP, after an impact (91 atoms): 481 s on 32 vCPUs (AMD EPYC)."]}